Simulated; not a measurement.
{"property": "ideal tensile strength", "host": "TiN", "host_structure": "rock-salt", "load": "tension along [1 0 0]", "guest": "Cr on 1 of 8 Ti sites", "cell": "Ti7CrN8", "series": ["The ideal strength of rock-salt TiN in tension along [1 0 0], with a guest on 1 of 8 Ti sites", "The ideal strength of rock-salt TiN in tension along [1 0 0], by its share of Cr on Ti sites"], "definition": "The crystal is stretched along [1 0 0], which is z, with its atoms and the other five stresses relaxed. The x axis is along [0 1 0]. The guests form an ordered, neutral superlattice, whether or not so much would dissolve. Its planes of guests can set the peak, so a random solution's strength may be quite different. The ideal strength is the first peak of the true stress against the engineering strain, along a path that keeps the cell's periodicity and the symmetry that the load leaves. It is an upper bound for a crystal with no defects, and real ones usually fail far below it. But where a guest's first peak comes at under 65% of the strain of the pure host's, its path is followed on, and a clearly higher peak is given in its place, unless the cell keeps a strain of over 5% along the load, or a change in energy of over 0.2 eV, once it's unloaded from there.", "method": "r²SCAN, PBEsol and RPBE each relaxed the crystal and followed its own path, in VASP 6.6.1 (a patched build), in a cell of 16 atoms with 729 k-points and Methfessel–Paxton smearing of 0.2 eV. All values are from plane waves to 600 eV and the PAW datasets Ti_sv_GW, Cr_sv_GW and N_GW_new. Stresses were corrected for the basis's Pulay stress. An optimiser of ours relaxed whatever the load's symmetry leaves free, until what was left should change the stress by about 1% or 0.02 GPa, though a point, even the peak, can be some 6% high where the crystal is about to give way. The highest point was then nudged, within that symmetry, and relaxed again more tightly. A fall of under 2% or 0.12 GPa isn't counted as a peak. The peak is the highest calculated point, so its strain can be off by half a step, and its stress can be about 2% low. The runs had collinear spin, from a moment on the guest. With no load, the cell was also relaxed from a shake, which found nothing over 0.015 eV lower. The pure host that it's compared with was followed in the same supercell, with only the symmetry of the guest's site, so that it too can give way by a soft phonon that those allow. The pure host's path, on its own usual k-mesh, was tested near its highest stress, and further back if it was unstable there. The test took the phonons by finite displacements (Phonopy), at the 16 wavevectors of a supercell of 32 atoms with 216 k-points, and long waves in every direction from the elastic constants under that stress. It misses instabilities at other wavevectors, and any that has healed by that strain. Wavevectors are in the conventional cell's reciprocal vectors. There is no spin–orbit coupling, zero-point motion or temperature.", "known_errors": "Values of this sort haven't been checked against measurements. In a sample of cases, a finer k-mesh with less smearing moved most peaks by under 1%, but several metals' by up to 7%. Where a curve pauses, the mesh can also decide whether that pause counts as the first peak, and so change the value severalfold. Single points in a second code, our DFT code, on the same structures gave most peak stresses within 2%, and all over 1 GPa within 6%. A metal's first slope is less certain than its peak. In tests of a metal with a guest, the finer mesh moved changes from the pure host of under 20% by up to 2 percentage points, so a smaller change means little.", "doubts": ["Some of these results are doubtful; see the notes after them."], "peak_stress_GPa": {"r2SCAN": 28.8, "PBEsol": 30.3, "RPBE": 23.5}, "agreement": "The methods span 6.8 GPa, or 25% of their mean size.", "strain_at_the_peak_percent": {"r2SCAN": 20.0, "PBEsol": 17.5, "RPBE": 17.5}, "how_the_path_ends": {"r2SCAN": "The stress has a first peak of 25.1 GPa at a strain of 7.0%, where the guest probably rearranges, and then climbs higher. The stress passes through a smooth peak. Unloaded from the later peak, the cell returns to its unstrained shape and energy.", "PBEsol and RPBE": "The stress passes through a smooth peak."}, "earlier_instability": "Whether a distortion that the path forbids sets in earlier wasn't tested. In r²SCAN, in the pure host, the path becomes unstable at about 7.6% strain and 28.1 GPa, which is 83% of its highest stress of 34.1 in its own cell, by a soft phonon at q = (0.5, 0, -0.5). So the guest's cell may not reach its peak either.", "pure_host_peak_stress_on_the_same_k_points_GPa": {"r2SCAN": 34.0, "PBEsol": 35.5, "RPBE": 28.3}, "change_from_the_pure_host_percent": {"r2SCAN": -15.5, "PBEsol": -14.6, "RPBE": -17.0}, "agreement_on_the_change": "The methods agree on the sign. They span 2.4 percentage points, or 15% of their mean size.", "unstrained_crystal": {"space_group": "Fm-3m (225)", "conventional_cell_to_which_the_indices_refer_as_a_mean_over_the_supercell": {"r2SCAN": {"a_ang": 4.221}, "PBEsol": {"a_ang": 4.183}, "RPBE": {"a_ang": 4.257}}, "volume_that_the_guest_adds_good_to_about_1_r2SCAN_ang3": -1.1, "guest_moment_r2SCAN_muB": 2.18, "structure_r2SCAN": {"cell_ang": [[4.221, 4.221, 0.0], [-4.221, 0.0, 4.221], [0.0, -4.221, 4.221]], "atoms_ang": ["N 2.111 2.111 2.111", "Ti 2.111 0.000 2.111", "N 0.000 -2.128 4.221", "Ti 0.000 2.111 2.111", "N -2.128 0.000 4.221", "Ti -2.111 -2.111 4.221", "N 0.000 0.000 6.349", "Ti 2.111 2.111 0.000", "N 0.000 0.000 2.093", "Ti 0.000 -2.111 2.111", "N 2.128 0.000 4.221", "Ti -2.111 0.000 2.111", "N 0.000 2.128 4.221", "Ti 0.000 0.000 4.221", "N -2.111 -2.111 6.332", "Cr 0.000 0.000 0.000"]}}, "path_r2SCAN": {"columns": ["strain_percent", "stress_GPa", "energy_meV_per_atom", "volume_change_percent", "strain_along_x_percent", "strain_along_y_percent", "the_Cr–N_bond_that_stretches_most_ang", "moment_muB_per_cell"], "rows": ["0.0 | 0.0 | 0.0 | 0.0 | 0.0 | 0.0 | 2.093 | 0.98", "1.0 | 5.22 | 1.6 | 0.6 | -0.2 | -0.2 | 2.113 | 0.98", "2.5 | 12.0 | 9.3 | 1.6 | -0.4 | -0.4 | 2.143 | 0.99", "5.0 | 20.7 | 33.5 | 3.3 | -0.8 | -0.8 | 2.195 | 1.06", "6.2 | 23.7 | 49.6 | 4.1 | -1.0 | -1.0 | 2.229 | 1.14", "7.0 | 25.1 | 60.8 | 4.7 | -1.1 | -1.1 | 2.254 | 1.24", "7.5 | 24.6 | 67.4 | 4.9 | -1.2 | -1.2 | 2.3 | 1.52", "10.0 | 24.5 | 101.8 | 6.5 | -1.6 | -1.6 | 2.454 | 2.41", "12.5 | 26.7 | 138.1 | 8.2 | -1.9 | -1.9 | 2.541 | 2.5", "15.0 | 28.1 | 176.8 | 9.9 | -2.2 | -2.2 | 2.621 | 2.43", "17.5 | 28.7 | 216.8 | 11.7 | -2.5 | -2.5 | 2.69 | 2.35", "20.0 | 28.8 | 256.9 | 13.5 | -2.8 | -2.8 | 2.762 | 2.26", "22.5 | 28.3 | 296.6 | 15.3 | -3.0 | -3.0 | 2.835 | 2.22", "25.0 | 27.4 | 335.3 | 17.0 | -3.2 | -3.2 | 2.902 | 2.25"]}, "path_PBEsol_strain_percent_and_stress_GPa": "0.0 0.0; 1.0 5.58; 2.5 12.9; 5.0 22.1; 7.5 27.9; 8.8 29.1; 10.0 29.5; 12.5 29.5; 15.0 29.9; 17.5 30.3; 20.0 30.2; 22.5 29.7", "path_RPBE_strain_percent_and_stress_GPa": "0.0 0.01; 1.0 4.49; 2.5 10.3; 5.0 17.4; 7.5 20.4; 10.0 21.4; 12.5 22.3; 15.0 23.1; 17.5 23.5; 20.0 23.5; 22.5 22.9", "at_the_highest_stress_r2SCAN": {"space_group": "I4/mmm (139)", "stresses_xx_yy_zz_yz_xz_xy_GPa_tension_positive": [0.02, 0.02, 28.8, 0.0, 0.0, 0.0], "bonds_in_the_cell_with_their_lengths_unstrained_and_here_ang": ["2 Cr–N: 2.09 to 2.76", "12 Ti–N: 2.11 to 2.53", "2 Ti–N: 2.13 to 2.30", "4 Cr–N: 2.09 to 2.05", "8 Ti–N: 2.11 to 2.06", "16 Ti–N: 2.11 to 2.05", "4 Ti–N: 2.13 to 2.06"], "structure": {"cell_ang": [[4.104, 4.104, 0.0], [-4.104, 0.0, 5.065], [0.0, -4.104, 5.065]], "atoms_ang": ["N 2.052 2.052 2.533", "Ti 2.052 0.000 2.533", "N 0.000 -2.057 5.065", "Ti 0.000 2.052 2.533", "N -2.057 0.000 5.065", "Ti -2.052 -2.052 5.065", "N 0.000 0.000 7.368", "Ti 2.052 2.052 0.000", "N 0.000 0.000 2.762", "Ti 0.000 -2.052 2.533", "N 2.057 0.000 5.065", "Ti -2.052 0.000 2.533", "N 0.000 2.057 5.065", "Ti 0.000 0.000 5.065", "N -2.052 -2.052 7.598", "Cr 0.000 0.000 0.000"]}}, "notes_on_the_results": {"doubts": ["In r²SCAN the structure changes abruptly, or the stress dips, just past 7.0% strain and 25.1 GPa, so its highest stress may be another form's.", "In r²SCAN the cell's moment is 1.0 μB with no load and 2.3 at the highest stress, and it jumps on the way."]}, "run_times": ["r²SCAN relaxation of the crystal, in VASP, 2 runs (2 atoms): 29 to 165 s each on 16 vCPUs (AMD EPYC).", "r²SCAN relaxations of the crystal with its guest, in VASP (16 atoms): 4,152 s on 32 vCPUs (AMD EPYC).", "r²SCAN relaxations along the path, in VASP, 19 runs (16 atoms): 751 to 2,646 s each on 32 vCPUs (AMD EPYC, Intel Xeon).", "r²SCAN relaxations along the path, in VASP (2 atoms): 440 s on 16 vCPUs (AMD EPYC).", "r²SCAN phonons and stiffness of the unstrained crystal, in VASP (32 atoms): 1,745 s on 32 vCPUs (AMD EPYC).", "r²SCAN phonons and stiffness of the strained crystal, in VASP, 3 runs (32 atoms): 2,077 to 3,383 s each on 32 vCPUs (AMD EPYC, Intel Xeon).", "r²SCAN relaxation of the crystal, in VASP, 3 runs (16 atoms): 122 to 4,146 s each on 32 vCPUs (AMD EPYC, Intel Xeon).", "PBEsol relaxation of the crystal, in VASP, 2 runs (16 atoms): 198 to 883 s each on 32 vCPUs (AMD EPYC).", "PBEsol relaxations along the path, in VASP, 7 runs (16 atoms): 1,210 to 2,057 s each on 32 vCPUs (AMD EPYC, Intel Xeon).", "RPBE relaxation of the crystal, in VASP, 2 runs (16 atoms): 113 to 742 s each on 32 vCPUs (AMD EPYC).", "RPBE relaxations along the path, in VASP, 7 runs (16 atoms): 800 to 1,787 s each on 32 vCPUs (AMD EPYC, Intel Xeon)."]}